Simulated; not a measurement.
{"material": "amorphous Ge₃₀Si₆Se₆₄", "family": "chalcogenide glasses", "design": {"Ge": 30, "As": 0, "Sb": 0, "Si": 6, "Ga": 0, "chalcogens": {"Se": 100}}, "nominal_atomic_percent": {"Ge": 30, "Si": 6, "Se": 64.0}, "method": "One small cell of this glass, which a learned potential quenched from the melt. r²SCAN-D3 in the DFT code relaxed the atoms without spin, in a cell whose volume the potential had set, and HSE06 was run on the result. A gap lies between a cell's highest filled and lowest empty levels at Γ. The gap without tail states leaves about four orbitals per hundred atoms out of each band. The formation energy is from the elements' crystals, with no correction. The quench is many orders of magnitude faster than any real melt's, and the glass has no hydrogen or pores, so a deposited film may be denser or lighter. This composition may crystallise or unmix when it is really melted. In tests r²SCAN-D3 lowered the potential's resting cells by 20 to 75 meV/atom, so the potential's structures are approximate.", "check_against_measurements": "None of these values has been checked against measurements.", "atoms_in_the_cell": {"Ge": 24, "Se": 52, "Si": 5}, "shows_crystalline_order": false, "formation_energy_ev_per_atom": -0.224, "r2scan_gap_ev": 0.601, "r2scan_gap_without_tail_states_ev": 1.563, "hse06_gap_ev": 1.038, "hse06_gap_without_tail_states_ev": 2.095, "relaxation": {"converged": true, "steps": 17, "energy_change_ev": -1.87, "largest_force_left_ev_per_angstrom": 0.037}, "structure_from_the_learned_potential": {"cubic_cell_side_angstrom": 13.574, "positions_angstrom": {"Ge": [[11.72, 2.725, 4.684], [6.222, 6.45, 7.825], [5.089, 8.095, 10.929], [3.236, 0.484, 8.371], [4.546, 3.345, 8.698], [2.534, 9.417, 3.269], [7.697, 7.364, 5.223], [9.582, 13.3, 9.556], [2.465, 11.799, 2.77], [0.93, 3.647, 4.407], [1.001, 9.133, 8.201], [5.95, 5.563, 13.245], [1.723, 4.847, 10.131], [12.619, 6.855, 10.667], [3.091, 11.362, 6.044], [7.574, 10.625, 8.166], [2.922, 4.974, 1.724], [11.689, 3.97, 11.552], [5.537, 2.946, 1.42], [9.268, 9.192, 3.306], [0.451, 12.315, 13.24], [8.532, 3.016, 12.681], [12.558, 10.107, 2.629], [9.045, 2.22, 2.463]], "Se": [[6.485, 4.574, 9.285], [3.597, 12.264, 0.716], [7.975, 6.732, 12.916], [10.611, 0.433, 2.028], [3.529, 9.095, 5.423], [12.955, 4.133, 6.133], [2.743, 4.654, 7.88], [11.606, 12.133, 12.534], [10.934, 10.543, 4.316], [9.457, 6.849, 3.702], [3.701, 11.726, 8.323], [7.459, 8.123, 11.066], [5.848, 5.905, 5.523], [6.818, 1.322, 2.557], [9.256, 9.822, 1.037], [0.033, 12.338, 2.279], [0.724, 11.666, 5.801], [3.956, 8.602, 1.503], [7.134, 9.477, 4.29], [10.769, 8.375, 10.446], [12.56, 2.028, 12.639], [9.421, 3.171, 4.616], [4.024, 6.335, 12.117], [8.856, 1.385, 7.859], [9.345, 4.094, 1.024], [8.389, 7.462, 7.501], [4.581, 8.008, 8.59], [6.084, 3.181, 12.56], [7.039, 12.649, 9.758], [5.66, 5.288, 2.066], [8.77, 0.667, 12.526], [2.041, 1.58, 4.827], [12.948, 3.206, 2.69], [11.473, 9.082, 0.743], [3.245, 2.499, 1.577], [13.426, 10.824, 9.587], [5.123, 1.572, 6.96], [4.091, 12.693, 4.357], [0.422, 8.364, 3.373], [0.875, 0.941, 8.234], [4.288, 10.257, 11.527], [9.469, 3.942, 10.744], [12.24, 5.905, 12.811], [10.106, 11.237, 7.9], [0.962, 9.853, 13.225], [12.454, 8.295, 7.256], [11.915, 0.482, 5.458], [1.315, 7.485, 10.299], [12.702, 4.705, 9.416], [7.015, 12.124, 6.263], [3.847, 1.72, 10.308], [2.596, 5.255, 4.172]], "Si": [[10.922, 0.555, 13.322], [6.938, 0.224, 7.757], [0.542, 0.375, 6.055], [3.187, 10.14, 13.528], [11.633, 9.715, 8.814]]}}, "structure_relaxed_by_dft": {"cubic_cell_side_angstrom": 13.574, "positions_angstrom": {"Ge": [[11.588, 2.683, 4.745], [6.373, 6.381, 7.975], [5.122, 8.13, 10.879], [3.022, 0.702, 7.916], [4.779, 3.175, 8.586], [2.514, 9.387, 3.226], [7.853, 7.322, 5.435], [9.668, 13.098, 9.639], [2.472, 11.782, 2.714], [0.757, 3.643, 4.466], [0.919, 9.136, 7.933], [5.816, 5.589, 13.197], [1.895, 4.699, 9.996], [12.789, 6.763, 10.735], [3.071, 11.375, 6.001], [7.424, 10.963, 7.534], [2.694, 4.95, 1.639], [11.716, 4.014, 11.727], [5.324, 2.832, 1.416], [9.294, 9.211, 3.477], [0.438, 12.265, 13.157], [8.491, 3.086, 12.721], [12.573, 10.173, 2.725], [8.92, 2.189, 2.53]], "Se": [[6.499, 4.585, 9.499], [3.611, 12.158, 0.671], [7.604, 7.117, 13.287], [10.453, 0.451, 2.035], [3.516, 9.107, 5.346], [12.715, 4.281, 6.085], [3.039, 4.607, 7.794], [11.475, 12.029, 12.803], [10.955, 10.654, 4.378], [9.58, 6.866, 3.873], [3.827, 11.768, 8.134], [7.489, 7.854, 11.066], [5.963, 5.896, 5.677], [6.661, 1.342, 2.601], [9.267, 9.783, 1.173], [0.128, 12.348, 2.246], [0.707, 11.676, 5.74], [3.861, 8.476, 1.472], [7.235, 9.487, 4.622], [10.969, 8.272, 10.645], [12.417, 1.861, 12.415], [9.234, 2.999, 4.716], [3.938, 6.366, 12.025], [9.383, 1.6, 8.259], [9.204, 4.081, 1.147], [8.563, 7.288, 7.711], [4.771, 8.083, 8.558], [6.039, 3.185, 12.59], [7.089, 12.825, 9.391], [5.368, 5.217, 1.97], [8.669, 0.762, 12.43], [1.852, 1.588, 4.937], [12.773, 3.134, 2.714], [11.44, 8.952, 1.001], [3.094, 2.353, 1.368], [13.431, 10.765, 9.453], [5.795, 2.001, 6.754], [4.007, 12.712, 4.241], [0.401, 8.365, 3.344], [0.526, 0.781, 8.422], [4.481, 10.242, 11.661], [9.47, 4.319, 11.001], [12.647, 5.824, 12.95], [10.091, 11.083, 7.901], [0.92, 9.786, 13.127], [12.308, 8.183, 7.202], [11.752, 0.459, 5.52], [1.411, 7.283, 10.032], [12.577, 4.625, 9.555], [7.643, 12.771, 5.845], [3.923, 1.64, 10.126], [2.451, 5.214, 4.08]], "Si": [[10.771, 0.509, 13.323], [7.471, 0.644, 7.588], [0.344, 0.38, 6.229], [3.123, 10.037, 13.506], [11.63, 9.596, 8.814]]}}, "run_times": ["a learned potential's quench at 0.5 K/ps in LAMMPS, 4 melts to a run, 4 runs (400 atoms): 7,572 to 7,704 s each on 4 vCPUs (Intel Xeon).", "a learned potential's quench of 6 small cells in LAMMPS (80 atoms): 243 s on 4 vCPUs (AMD EPYC).", "r²SCAN-D3 relaxation, 6 runs (79 to 81 atoms): 87 to 284 s each on 16 vCPUs (AMD EPYC, Intel Xeon).", "r²SCAN-D3 single point, 6 runs (79 to 81 atoms): 9 to 32 s each on 16 vCPUs (AMD EPYC, Intel Xeon).", "HSE06 single point, 6 runs (79 to 81 atoms): 27 to 104 s each on 16 vCPUs (AMD EPYC, Intel Xeon)."]}